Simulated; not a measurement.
{"formula": "Ba2Cu2Sn", "space_group": "C2/c", "property": "Bader charges", "method": {"name": "r²SCAN, with Bader's analysis of the density", "program": "our DFT code", "known_error": "In our tests on over 100 crystals, our DFT code's and VASP's mean charges of an element differed by 0.01 e in the median, and by about 0.3 e at most, in perchlorates, where our DFT code's match a calculation with all the electrons."}, "notes": ["A Bader charge is not an oxidation state: in a salt it's usually smaller, and in an alloy it also counts how the atoms share the space.", "Our own script averages the atoms' charges, and gives any maximum of the density on a bond between two like atoms of a non-metal or metalloid to those atoms.", "Electrons between the atoms, as in an electride, count as an atom's unless the density has a maximum there.", "The values leave out spin–orbit coupling."], "caution": "The crystal's structure or ground state is in some doubt; see the notes after the results.", "structure": {"cell": {"a": 10.571, "b": 6.198, "c": 8.84, "beta": 105.59}, "sites": [["Ba", "8f", 0.1462, 0.1468, 0.1469], ["Cu", "8f", 0.1469, 0.3611, 0.4897], ["Sn", "4e", 0, 0.6363, 0.25]], "relaxed_in": "r²SCAN", "starting_structure": "a guess, made by putting other elements into a known structure and scaling its cell"}, "values": {"mean_charges_e": {"Ba": 1.13, "Cu": -0.56, "Sn": -1.14}, "mean_basin_volumes_Å3": {"Ba": 28.2, "Cu": 22.6, "Sn": 37.9}}, "ground_state": {"method": "r²SCAN", "program": "our DFT code", "energy_above_hull_meV_per_atom": 169, "magnetic_order": "none"}, "notes_on_the_results": {"notes": ["The remaining notes are on the crystal's structure and ground state.", "The ground state's bands, in r²SCAN, touch or overlap only slightly, and that functional can close a real gap."]}, "run_times": {"this_property": ["Our DFT code, r²SCAN single point with Bader charges (10 atoms, 320 k-points): 16 s on 16 vCPUs (AMD EPYC)."]}}